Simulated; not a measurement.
{"material": "amorphous Si₈₃Ta₉Y₈ oxide", "family": "silicate, aluminate and oxynitride glasses", "design": {"Al": 0, "Mg": 0, "Sr": 0, "La": 0, "Y": 8, "Sc": 0, "Ta": 9, "Ti": 0, "nitrogen": 0}, "nominal_atomic_percent": {"Si": 27.62, "Ta": 3.0, "Y": 2.66, "O": 66.72}, "method": "One small cell of this glass, which a learned potential quenched from the melt. r²SCAN in the DFT code relaxed the atoms without spin, in a cell whose volume the potential had set, and HSE06 was run on the result. A gap lies between a cell's highest filled and lowest empty levels at Γ, so tail and defect states count. The formation energy is from the elements' crystals and O₂ and N₂ molecules, with no correction. The quench is many orders of magnitude faster than any real melt's, and the glass has no hydrogen or pores, so a deposited film may be denser or lighter. This composition may crystallise or unmix when it is really melted.", "check_against_measurements": "None of these values has been checked against measurements.", "atoms_in_the_cell": {"O": 52, "Si": 22, "Ta": 2, "Y": 2}, "shows_crystalline_order": false, "formation_energy_ev_per_atom": -2.954, "r2scan_gap_ev": 3.368, "hse06_gap_ev": 4.538, "relaxation": {"converged": true, "steps": 8, "energy_change_ev": -0.207, "largest_force_left_ev_per_angstrom": 0.06}, "structure_from_the_learned_potential": {"cubic_cell_side_angstrom": 10.615, "positions_angstrom": {"O": [[0.604, 5.263, 0.569], [9.998, 1.567, 9.607], [4.949, 0.897, 9.973], [5.383, 6.461, 8.91], [2.965, 5.304, 9.073], [4.332, 6.511, 4.444], [6.946, 0.82, 1.666], [0.338, 3.246, 4.951], [4.472, 5.294, 6.785], [2.219, 7.747, 0.94], [9.261, 4.703, 6.502], [7.953, 5.827, 8.588], [8.313, 3.097, 4.752], [7.845, 9.64, 6.221], [7.24, 8.344, 8.502], [5.952, 4.391, 4.881], [3.362, 10.191, 1.146], [0.805, 9.93, 9.662], [2.172, 2.625, 3.057], [5.556, 9.129, 0.16], [9.088, 10.366, 3.093], [2.151, 0.07, 7.392], [0.089, 5.963, 8.275], [7.396, 8.837, 2.002], [0.964, 6.457, 3.227], [0.23, 8.828, 4.385], [3.177, 4.7, 1.904], [3.079, 8.537, 3.219], [9.113, 6.934, 4.089], [3.398, 9.468, 9.278], [7.054, 7.004, 0.157], [9.586, 8.002, 7.289], [0.949, 9.785, 2.107], [9.512, 3.818, 8.936], [6.901, 3.416, 2.48], [1.566, 8.171, 7.868], [2.104, 2.643, 7.956], [0.685, 6.729, 5.798], [5.15, 3.831, 8.9], [2.561, 1.848, 5.485], [5.533, 8.927, 4.145], [9.033, 10.203, 8.514], [0.587, 0.812, 4.145], [9.099, 10.237, 0.507], [4.437, 1.509, 7.271], [2.363, 2.722, 0.383], [9.516, 2.138, 6.924], [4.558, 2.298, 1.808], [6.047, 1.836, 4.037], [7.449, 2.056, 8.59], [5.189, 7.337, 2.092], [6.58, 6.766, 5.829]], "Si": [[1.433, 2.155, 4.393], [9.087, 2.295, 8.479], [0.035, 7.19, 4.375], [6.038, 1.994, 2.387], [3.078, 3.025, 1.764], [6.269, 8.032, 1.109], [4.302, 10.065, 10.454], [8.115, 10.297, 1.78], [0.065, 10.105, 3.436], [8.381, 9.056, 7.584], [2.396, 9.102, 1.858], [0.393, 7.257, 7.286], [1.964, 9.579, 8.547], [9.94, 10.564, 9.782], [9.55, 3.285, 5.748], [9.292, 5.167, 8.045], [4.541, 7.86, 3.54], [5.366, 5.791, 5.513], [6.849, 3.299, 4.142], [2.768, 1.544, 7.042], [6.896, 6.914, 9.148], [4.399, 5.276, 8.409]], "Ta": [[5.548, 2.056, 8.655], [1.819, 6.013, 1.631]], "Y": [[7.52, 8.311, 4.626], [1.4, 3.903, 9.497]]}}, "structure_relaxed_by_dft": {"cubic_cell_side_angstrom": 10.615, "positions_angstrom": {"O": [[0.727, 5.232, 0.635], [9.966, 1.592, 9.564], [4.948, 0.923, 10.017], [5.369, 6.435, 8.875], [2.951, 5.321, 9.053], [4.387, 6.471, 4.397], [6.955, 0.826, 1.744], [0.387, 3.254, 4.967], [4.443, 5.26, 6.756], [2.197, 7.735, 0.9], [9.262, 4.709, 6.47], [7.936, 5.827, 8.539], [8.377, 3.068, 4.691], [7.853, 9.683, 6.238], [7.219, 8.338, 8.468], [6.069, 4.438, 4.926], [3.379, 10.156, 1.165], [0.8, 9.997, 9.671], [2.144, 2.591, 3.012], [5.551, 9.124, 0.103], [9.098, 10.311, 3.096], [2.081, 0.09, 7.372], [0.081, 5.954, 8.278], [7.392, 8.839, 1.951], [0.935, 6.44, 3.265], [0.232, 8.818, 4.42], [3.207, 4.691, 1.949], [3.068, 8.426, 3.188], [9.103, 6.91, 4.203], [3.391, 9.533, 9.25], [7.05, 7.005, 0.114], [9.566, 7.985, 7.288], [0.983, 9.78, 2.144], [9.487, 3.83, 8.906], [6.889, 3.428, 2.498], [1.55, 8.179, 7.93], [2.092, 2.668, 7.916], [0.724, 6.742, 5.832], [5.089, 3.799, 8.881], [2.597, 1.818, 5.443], [5.52, 8.926, 4.093], [9.021, 10.181, 8.534], [0.556, 0.813, 4.164], [9.101, 10.302, 0.52], [4.412, 1.482, 7.293], [2.438, 2.737, 0.355], [9.52, 2.154, 6.905], [4.565, 2.27, 1.868], [6.069, 1.873, 4.093], [7.421, 2.057, 8.526], [5.195, 7.332, 2.044], [6.527, 6.827, 5.914]], "Si": [[1.437, 2.145, 4.376], [9.05, 2.316, 8.44], [0.019, 7.182, 4.421], [6.044, 2.004, 2.452], [3.102, 3.03, 1.763], [6.265, 8.035, 1.071], [4.296, 10.08, 10.456], [8.116, 10.291, 1.799], [0.073, 10.086, 3.457], [8.37, 9.057, 7.577], [2.4, 9.056, 1.85], [0.389, 7.262, 7.311], [1.939, 9.614, 8.55], [9.921, 10.597, 9.782], [9.575, 3.295, 5.722], [9.281, 5.178, 8.01], [4.564, 7.83, 3.512], [5.385, 5.804, 5.525], [6.886, 3.32, 4.154], [2.728, 1.545, 7.02], [6.881, 6.909, 9.11], [4.367, 5.275, 8.37]], "Ta": [[5.517, 2.047, 8.649], [1.872, 6.025, 1.718]], "Y": [[7.483, 8.308, 4.68], [1.41, 3.904, 9.507]]}}, "run_times": ["a learned potential's quench at 7 K/ps in LAMMPS, 4 melts to a run, 4 runs (400 to 402 atoms): 4,145 to 4,841 s each on 4 vCPUs (AMD EPYC).", "a learned potential's quench of 6 small cells in LAMMPS (78 atoms): 269 s on 4 vCPUs (AMD EPYC).", "r²SCAN relaxation, 6 runs (78 to 81 atoms): 43 to 87 s each on 16 vCPUs (AMD EPYC, Intel Xeon).", "r²SCAN single point, 6 runs (78 to 81 atoms): 6 to 11 s each on 16 vCPUs (AMD EPYC, Intel Xeon).", "HSE06 single point, 6 runs (78 to 81 atoms): 15 to 29 s each on 16 vCPUs (AMD EPYC, Intel Xeon)."]}